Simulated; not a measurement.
{"property": "how strain changes a point defect's energies", "host": "wurtzite ZnO", "formula": "ZnO", "defect": "Ag on a site of Zn paired with Na on a site of Zn", "symbol": "Ag_Zn–Na_Zn", "method": "Plane-wave PAW DFT, in a supercell of 300 sites with one k-point at Γ, Gaussian smearing of 0.01 eV and no symmetry, at 0 K and without vibrations, dispersion or spin–orbit coupling. Each charge starts from its own lowest site, structure and spin, which a search of many sites, rebonded shapes and random moves had found in r²SCAN and HSE06, without strain and with an older build. HSE06 relaxed the atoms to 0.005 eV/Å without strain, and to 0.01 at each strain of the series. DD-r²SCAN and r²SCAN each moved the atoms again, without strain. Each method has its own lattice and elastic constants, and its cutoff's middle is 510 eV in HSE06, 570 eV in DD-r²SCAN and 570 eV in r²SCAN. DD-r²SCAN is a dielectric-dependent global hybrid on r²SCAN, whose 23.1% of exact exchange is the inverse of r²SCAN's optical permittivity. Each relaxed cell was searched for lower electronic states, with an open shell's net spin held. A strained one starts from the unstrained structure and magnetic order, so another form may come lower under strain. Dipoles come from the stress less the perfect supercell's, averaged over the defect's own symmetry. Charged formation energies have Kumagai and Oba's correction, with r²SCAN's static permittivity and its slope in the strain. Their dipoles take the band edge's own slope, in place of the program's estimated offset.", "known_error": "Against measurements, and as a share of their mean size, HSE06 missed the volumes of 12 dopants in Si, Ge, GaAs and diamond by 20% on average, the pressure shifts of 16 levels in Si, Ge, GaAs and InP by 19%, and the traceless dipoles of 6 defects in Si and diamond by 26%, with every clear sign right. Most of those levels' shifts are largely the band's own. No other host was checked, and so no oxide or nitride.", "definitions": "Strain and stress are positive in tension. The conventional cell's a lies along x and its b in the plane of x and y, and tensors are listed as xx, yy, zz, yz, xz and xy. The elastic dipole is minus the formation energy's slope in the strain, with the atoms' chemical potentials fixed. The relaxation volume is that energy's slope in the pressure, where 1 Å³ is 6.24 meV/GPa. It's the crystal's change of volume at a fixed number of sites. An atom's listed neighbours are only its nearest, and may leave out bonds that are over about a tenth longer. A charged defect's values depend on where its electrons go, and have the Fermi level tied to the valence band's top unless they name the conduction band. Where a strain splits either edge, dipoles and slopes take its mean, while the series takes the highest valence state and the lowest conduction one. Under biaxial strain the crystal is a film on the named plane with a free face, and under uniaxial stress a bar along the named direction with free sides, both by linear elasticity. Slopes are for the printed orientation under each equivalent plane or direction. The series takes at each sign the one that lowers the energy most, as if the defect could turn. Each charge is oriented and turned by itself, so the difference of two charges' printed slopes needn't be a level's. The values hold only for the printed form and its copies under the host's symmetry. Any form on an unlike site or along an unlike bond (basal instead of along c, or the reverse) wasn't strained, though it can lie close in energy and have slopes of the other sign.", "notes": ["At the charge -2: In the search this pair lay above its separated parts at every Fermi level, so it isn't bound, and would last only while they can't move.", "In r²SCAN the program doubted the state or energy of the charge 0 (changed_orbitals).", "In r²SCAN the dipole of the charge 0 has other axes than in HSE06, so that state has turned or taken another distortion.", "At a biaxial strain of +1% in HSE06, the charge -1 may have changed its form, as an atom moved 0.31 Å and its energy is 18 meV lower than the stresses account for.", "At a biaxial strain of +2% in HSE06, the charge -1 may have changed its form, as an atom moved 0.35 Å."], "host_crystal": {"space_group": "P6_3mc", "a_b_c_Å": {"HSE06": [3.249, 3.249, 5.221], "DD-r²SCAN": [3.226, 3.226, 5.176], "r²SCAN": [3.236, 3.236, 5.211]}, "volume_per_atom_Å3": {"HSE06": 11.94, "DD-r²SCAN": 11.66, "r²SCAN": 11.81}, "bulk_modulus_GPa": {"HSE06": 145, "DD-r²SCAN": 158, "r²SCAN": 150}, "elastic_constants_in_HSE06_GPa": {"C11": 213, "C12": 121, "C13": 105, "C33": 219, "C44": 43, "C66": 46}, "band_gap_eV": {"HSE06": 2.52, "DD-r²SCAN": 3.41, "r²SCAN": 1.26}, "gap_under_pressure_meV_per_GPa": {"HSE06": 16.1, "DD-r²SCAN": 15.4, "r²SCAN": 10.3}, "dipole_to_add_per_unit_charge_for_the_conduction_band_in_HSE06_eV": [1.6, 1.6, 3.6, 0.0, 0.0, 0.0]}, "states": [{"charge": 0, "net_spin_μB": 2, "structure_in_HSE06": {"point_group_within_0.04_Å": "m", "in_words": "One Na has 4 O at 2.18 to 2.25 Å, and lies on a site of Zn, which in the perfect crystal has 4 neighbours at a mean 1.98 Å. One Ag has 4 O at 2.07 to 2.14 Å, and lies on a site of Zn, which in the perfect crystal has 4 neighbours at a mean 1.98 Å. The largest moments, in μB, are 0.60 on Ag, 0.41 on O, 0.35 on O and 0.34 on O.", "nearest_atoms_Å": ["Na 0.00 0.89 1.33", "Ag 0.00 -0.89 -1.33", "O 0.00 -1.27 0.71", "O -1.69 -2.01 -1.94", "O 1.69 -2.01 -1.94", "O 0.00 1.13 -2.02", "O -1.79 1.91 0.61", "O 1.79 1.91 0.61", "O 0.00 0.87 3.52"]}, "Bader_charges_and_volumes_in_HSE06": "Na +0.86 e and 8.0 Å³; Ag +1.01 e and 16.5 Å³; the perfect host's O -1.31 e and 13.4 Å³; the perfect host's Zn +1.31 e and 10.4 Å³", "elastic_dipole_eV": {"HSE06": [10.4, 13.1, 9.6, -1.2, 0.0, 0.0], "DD-r²SCAN": [11.1, 14.1, 9.8, -1.1, 0.0, 0.0], "r²SCAN": [8.8, 9.8, 9.7, -2.0, 0.0, 0.0]}, "relaxation_volume_Å3": {"HSE06": 12.2, "DD-r²SCAN": 11.7, "r²SCAN": 10.1}, "slopes_of_the_formation_energy": {"meV_per_%_of_biaxial_strain": {"(0 0 1)": {"HSE06": -143, "DD-r²SCAN": -151, "r²SCAN": -88}}, "meV_per_%_of_strain_under_uniaxial_stress": {"[1 0 0]": {"HSE06": -21, "DD-r²SCAN": -20, "r²SCAN": -15}, "[1 1 0], [0 1 0]": {"HSE06": -50, "DD-r²SCAN": -52, "r²SCAN": -27}}}}, {"charge": -1, "net_spin_μB": 1, "structure_in_HSE06": {"point_group_within_0.04_Å": "m", "in_words": "One Na has 4 O at 2.19 to 2.26 Å and 1 Ag at 3.00 Å, and lies on a site of Zn, which in the perfect crystal has 4 neighbours at a mean 1.98 Å. One Ag has 4 O at 2.03 to 2.26 Å, and lies 0.25 Å from a site of Zn, which in the perfect crystal has 4 neighbours at a mean 1.98 Å. The host's other largest moves are O by 0.35 Å and O by 0.31 Å. The largest moments, in μB, are 0.43 on Ag and 0.28 on O.", "nearest_atoms_Å": ["Na 0.00 0.82 1.25", "Ag 0.00 -0.82 -1.25", "O 0.00 -1.37 0.71", "O 0.00 1.10 -2.19", "O -1.78 1.86 0.50", "O 0.00 0.82 3.44", "O 1.78 1.86 0.50", "O -1.75 -2.02 -2.04", "O 1.75 -2.02 -2.04"]}, "Bader_charges_and_volumes_in_HSE06": "Na +0.85 e and 7.9 Å³; Ag +0.89 e and 17.3 Å³", "elastic_dipole_eV": {"HSE06": [10.4, 9.8, 10.1, -2.1, 0.0, 0.0], "DD-r²SCAN": [10.8, 10.2, 10.3, -2.2, 0.0, 0.0], "r²SCAN": [9.2, 8.6, 10.0, -2.2, 0.0, 0.0]}, "relaxation_volume_Å3": {"HSE06": 11.2, "DD-r²SCAN": 10.6, "r²SCAN": 9.9}, "relaxation_volume_with_the_Fermi_level_at_the_conduction_band_Å3": {"HSE06": 8.6, "DD-r²SCAN": 8.1, "r²SCAN": 8.2}, "slopes_of_the_formation_energy": {"meV_per_%_of_biaxial_strain": {"(0 0 1)": {"HSE06": -106, "DD-r²SCAN": -105, "r²SCAN": -77}}, "meV_per_%_of_strain_under_uniaxial_stress": {"[1 0 0]": {"HSE06": -34, "DD-r²SCAN": -32, "r²SCAN": -25}, "[1 1 0], [0 1 0]": {"HSE06": -28, "DD-r²SCAN": -27, "r²SCAN": -18}}}}, {"charge": -2, "net_spin_μB": 0, "structure_in_HSE06": {"point_group_within_0.1_Å": "m", "in_words": "One Na has 4 O at 2.14 to 2.23 Å and 1 Ag at 3.06 Å, and lies on a site of Zn, which in the perfect crystal has 4 neighbours at a mean 1.98 Å. One Ag has 4 O at 2.23 to 2.35 Å and 1 Na at 3.06 Å, and lies 0.21 Å from a site of Zn, which in the perfect crystal has 4 neighbours at a mean 1.98 Å. The host's other largest moves are O by 0.44 Å and O by 0.33 Å.", "nearest_atoms_Å": ["Na 0.00 0.93 1.21", "Ag 0.00 -0.93 -1.21", "O 0.00 -1.20 1.00", "O -1.82 1.91 0.50", "O 1.82 1.91 0.50", "O 0.00 0.88 3.44", "O 0.00 1.15 -2.16", "O -1.83 -2.08 -2.13", "O 1.83 -2.08 -2.13"]}, "Bader_charges_and_volumes_in_HSE06": "Na +0.85 e and 7.7 Å³; Ag +0.55 e and 19.4 Å³", "elastic_dipole_eV": {"HSE06": [11.8, 11.7, 11.0, -0.8, 0.0, 0.0], "DD-r²SCAN": [12.0, 11.8, 10.3, -0.9, 0.0, 0.0], "r²SCAN": [10.2, 10.2, 9.5, -0.8, 0.0, 0.0]}, "relaxation_volume_Å3": {"HSE06": 12.7, "DD-r²SCAN": 11.5, "r²SCAN": 10.6}, "relaxation_volume_with_the_Fermi_level_at_the_conduction_band_Å3": {"HSE06": 7.5, "DD-r²SCAN": 6.5, "r²SCAN": 7.3}, "slopes_of_the_formation_energy": {"meV_per_%_of_biaxial_strain": {"(0 0 1)": {"HSE06": -131, "DD-r²SCAN": -132, "r²SCAN": -108}}, "meV_per_%_of_strain_under_uniaxial_stress": {"[1 0 0], [1 1 0], [0 1 0]": {"HSE06": -37, "DD-r²SCAN": -36, "r²SCAN": -28}}}}], "levels": [{"transition": "(0/-1)", "above_the_valence_band_eV": {"HSE06": 0.69, "DD-r²SCAN": 1.06, "r²SCAN": 0.23}, "growth_of_its_distance_from_the_valence_band_meV_per_GPa": {"HSE06": -6, "DD-r²SCAN": -7, "r²SCAN": -1}, "growth_of_its_distance_from_the_conduction_band_meV_per_GPa": {"HSE06": 22, "DD-r²SCAN": 23, "r²SCAN": 12}}, {"transition": "(-1/-2)", "above_the_valence_band_eV": {"HSE06": 1.87, "DD-r²SCAN": 2.26, "r²SCAN": 1.15}, "growth_of_its_distance_from_the_valence_band_meV_per_GPa": {"HSE06": 9, "DD-r²SCAN": 6, "r²SCAN": 5}, "growth_of_its_distance_from_the_conduction_band_meV_per_GPa": {"HSE06": 7, "DD-r²SCAN": 10, "r²SCAN": 6}}], "agreement_of_the_methods": "Each of the defect's volumes and slopes has 3 methods. Of the 17 that aren't close to zero, they agree on every sign, and their range is a median 27% of the largest size. They agree on the order of the charges' volumes.", "series_in_HSE06": {"hydrostatic_pressure": {"volume_change_%": [-1.5, 0.0, 1.5], "pressure_GPa": [2.25, 0.0, -2.1], "band_gap_eV": [2.559, 2.524, 2.489], "charge_0": {"change_in_formation_energy_meV": [165, 0, -165], "mean_distance_from_Na_to_its_4_nearest_O_Å": [2.186, 2.203, 2.22], "mean_distance_from_Ag_to_its_4_nearest_O_Å": [2.1, 2.11, 2.119]}, "charge_-1": {"change_in_formation_energy_meV": [149, 0, -155], "mean_distance_from_Na_to_its_4_nearest_O_Å": [2.191, 2.208, 2.219], "mean_distance_from_Ag_to_its_4_nearest_O_Å": [2.163, 2.173, 2.184]}, "charge_-2": {"change_in_formation_energy_meV": [166, 0, -172], "mean_distance_from_Na_to_its_4_nearest_O_Å": [2.171, 2.187, 2.204], "mean_distance_from_Ag_to_its_4_nearest_O_Å": [2.296, 2.306, 2.317]}, "(0/-1)_above_the_valence_band_eV": [0.672, 0.687, 0.697], "(-1/-2)_above_the_valence_band_eV": [1.882, 1.865, 1.849]}, "biaxial_strain_on_(0 0 1)": {"strain_%": [-2.0, -1.0, 0.0, 1.0, 2.0], "stress_GPa": [-4.88, -2.39, 0.0, 2.27, 4.43], "volume_change_per_unit_strain": 1.04, "band_gap_eV": [2.508, 2.519, 2.524, 2.523, 2.516], "rise_of_the_valence_top_beyond_its_mean_slope_meV": [2, 1, 0, 1, 3], "charge_0": {"change_in_formation_energy_meV": [202, 120, 0, -158, -334], "mean_distance_from_Na_to_its_4_nearest_O_Å": [2.179, 2.192, 2.203, 2.216, 2.232], "mean_distance_from_Ag_to_its_4_nearest_O_Å": [2.095, 2.101, 2.11, 2.119, 2.128]}, "charge_-1": {"change_in_formation_energy_meV": [154, 89, 0, -156, -335], "mean_distance_from_Na_to_its_4_nearest_O_Å": [2.18, 2.194, 2.208, 2.217, 2.234], "mean_distance_from_Ag_to_its_4_nearest_O_Å": [2.161, 2.167, 2.173, 2.183, 2.194]}, "charge_-2": {"change_in_formation_energy_meV": [209, 118, 0, -143, -310], "mean_distance_from_Na_to_its_4_nearest_O_Å": [2.16, 2.173, 2.187, 2.203, 2.22], "mean_distance_from_Ag_to_its_4_nearest_O_Å": [2.286, 2.296, 2.306, 2.318, 2.331]}, "(0/-1)_above_the_valence_band_eV": [0.639, 0.657, 0.687, 0.689, 0.686], "(-1/-2)_above_the_valence_band_eV": [1.921, 1.894, 1.865, 1.879, 1.89]}, "uniaxial_stress_along_[1 0 0]_unless_another_is_named": {"strain_%": [-1.0, 0.0, 1.0], "stress_GPa": [-1.33, 0.0, 1.3], "volume_change_per_unit_strain": 0.29, "band_gap_eV": [2.506, 2.524, 2.507], "rise_of_the_valence_top_beyond_its_mean_slope_meV": [17, 0, 16], "charge_0": {"direction": ["[1 0 0]", null, "[1 1 0]"], "change_in_formation_energy_meV": [19, 0, -69], "mean_distance_from_Na_to_its_4_nearest_O_Å": [2.199, 2.203, 2.203], "mean_distance_from_Ag_to_its_4_nearest_O_Å": [2.107, 2.11, 2.112]}, "charge_-1": {"direction": ["[1 1 0]", null, "[1 0 0]"], "change_in_formation_energy_meV": [7, 0, -60], "mean_distance_from_Na_to_its_4_nearest_O_Å": [2.204, 2.208, 2.206], "mean_distance_from_Ag_to_its_4_nearest_O_Å": [2.171, 2.173, 2.175]}, "charge_-2": {"direction": ["[1 1 0]", null, "[1 0 0]"], "change_in_formation_energy_meV": [-2, 0, -74], "mean_distance_from_Na_to_its_4_nearest_O_Å": [2.183, 2.187, 2.192], "mean_distance_from_Ag_to_its_4_nearest_O_Å": [2.303, 2.306, 2.31]}, "(0/-1)_above_the_valence_band_eV": [0.675, 0.687, 0.696], "(-1/-2)_above_the_valence_band_eV": [1.857, 1.865, 1.852]}}, "run_times": ["HSE06 relaxation and search for lower states of the perfect supercell, in the DFT code (300 atoms): 42 s on one H200.", "HSE06 relaxation and search for lower states, in the DFT code, 4 runs (300 atoms): 59 to 102 s each on one H100.", "HSE06 relaxations and searches for lower states under strain of the perfect supercell, in the DFT code, 4 runs (300 atoms): 83 to 149 s each on one H200.", "HSE06 relaxations and searches for lower states under strain, in the DFT code, 3 runs (300 atoms): 371 to 455 s each on one H100.", "DD-r²SCAN relaxation and search for lower states of the perfect supercell, in the DFT code (300 atoms): 66 s on one H200.", "DD-r²SCAN relaxation and search for lower states, in the DFT code, 3 runs (300 atoms): 79 to 142 s each on one H100.", "r²SCAN relaxation and search for lower states of the perfect supercell, in the DFT code (300 atoms): 86 s on 32 vCPUs (AMD EPYC).", "r²SCAN relaxation and search for lower states, in the DFT code, 3 runs (300 atoms): 233 to 422 s each on 32 vCPUs (AMD EPYC 9755, Intel Xeon Platinum 8488C)."]}